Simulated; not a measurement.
{"material": "Fm-3m Co₂MnSi(111) on P6₃/mmc InSe(0001)", "family": "metals on semiconductors and insulators", "design": {"substrate": "InSe", "film": "Co2MnSi", "fit": 1}, "method": "One abrupt interface between two stoichiometric slabs in vacuum, at 0 K, with the film strained to the substrate. Indices are on the axes of each space group's standard setting. Each crystal was relaxed beforehand in r²SCAN+rVV10 in VASP. The learned potential PET-MAD ranked its faces and endings, and with D3 chose the arrangement, and but for magnetic metals and some other magnets set the film's thinning and inner displacements and each slab's far face, which DFT holds as they are. r²SCAN+rVV10 in our DFT code (PAW, 480 eV, dipole correction) relaxed up to 6 Å on each side of the interface, and the same atoms of each slab alone, for up to three pairs of endings. The values are those of the pair with the highest work of separation less the cost of its two cuts, which is the potential's less what the bare slabs gain in DFT. Band edges are those of the unstrained bulk crystals in HSE06, plus any spin–orbit shift from r²SCAN in VASP, lined up by the atoms' potentials in each slab's middle, and followed to the interface along any field there.", "check_against_measurements": {"summary": "The barriers were compared with published measurements on 249 pairs, whatever face was measured and with a pair's two barriers related by its measured gap, and were 0.45 eV off for electrons and 0.53 for holes (root mean square), with the largest misses on wide gaps. Their differences between two substrates under one metal beat predicting none, though for electrons only narrowly without the gaps of over 5 eV, but those between two metals on one substrate didn't: they were 0.44 eV off against 0.38, though 70% of those measured at 0.2 eV or more had the right sign. The works were compared with those of 62 pairs, mostly from liquid drops on ceramics or glass and then raised by 28% (the median by which the solid metals' calculated surface energies exceed their liquids' measured surface tensions), and were 0.76 J/m² too high on average, most of all on nitrides, SiC and diamond, and their differences were worse than predicting none (1.04 against 0.54 J/m²). The dipole is unchecked. Where two metals' barriers were calculated to differ by 0.65 eV or more, the measured difference was typically a third of that, so a ranking of metals is the calculation's, and may not hold in real contacts. The 25 electron barriers that were calculated at 0.6 eV or less, with 1.5 eV or more for holes, were 0.5 eV too low on average. About a fifth of the library was added after this comparison: most of its magnets, ordered alloys and semimetals, every crystal of over 24 atoms, and those with Pr, Nd or a noble gas. Eleven electron barriers with those metals, seven of them Cr's, were then 0.77 eV off, or 0.43 without Cr on BN, which was 2.2 eV too low. Three more were stopped unfinished.", "properties": {"electron barrier": {"bar": "missed, with an error in a change of substrate of 0.63 eV, against a bar of 0.40 and 1.31 for predicting no change", "least_change_taken_as_resolved": "0.65 eV"}, "hole barrier": {"bar": "missed, with an error in a change of substrate of 0.80 eV, against a bar of 0.40 and 1.71 for predicting no change", "least_change_taken_as_resolved": "0.8 eV"}}, "failed": {"a barrier's change between two metals on one substrate": "an error of 0.44 eV, against a bar of 0.40 and 0.38 for predicting no change", "work of separation": "an error in a change of 1.04 J/m², against a bar of 0.45 and 0.54 for predicting no change"}}, "known_limit": "Against measurements of liquid metals on crystals with a gap, this method's works of separation did worse than predicting no change. They are those of ideal, clean faces, and can be many times the measured ones, above all on diamond, SiC and nitrides.", "warnings": ["Nothing tests how far the two crystals would react in time, or whether this interface could be grown. Other faces, endings or oxygen contents can give very different values."], "caution": "Some of these results are doubtful; see the notes after them.", "substrate": {"formula": "InSe", "space_group": "P6_3/mmc", "lattice_lengths_A": [4.026, 4.026, 16.911], "face": "(0001)", "cells_in_the_ending": 1, "outer_planes_before_relaxing": "Se, In at 1.3 Å", "on_the_relaxed_bare_face": "each element's outermost atom lies at a depth of 0.0 Å for Se and 1.3 Å for In", "hse06_gap_eV": 1.12, "r2scan_rvv10_gap_without_spin_orbit_coupling_eV": 0.81, "spin_orbit_coupling_included": true, "bare_ionisation_energy_eV": 5.69, "bare_electron_affinity_eV": 4.57}, "film": {"formula": "Co2MnSi", "space_group": "Fm-3m", "lattice_lengths_A": [5.573, 5.573, 5.573], "face": "(111)", "cells_in_the_ending": 1, "outer_planes_before_relaxing": "Mn, Co at 0.8 Å, Si at 1.6 Å, Co at 2.4 Å", "on_the_relaxed_bare_face": "each element's outermost atom lies at a depth of 0.0 Å for Mn, 0.9 Å for Co and 1.7 Å for Si", "note": "The lattice lengths are the unstrained crystal's, and the bare levels the strained film's.", "bare_work_function_eV": 4.2}, "fit": "1 cell of Co₂MnSi(111) on 1 of InSe(0001), with [01-1] along [11-20], in 14.0 Å² and 28 atoms; the film is strained by +2.1% and +2.1% in the plane and −2.4% along its normal", "values": {"electron_barrier_eV": 0.77, "hole_barrier_eV": 0.35, "work_of_separation_J_per_m2": 1.87, "shortest_distance_across_A": 2.35, "interface_dipole_eV": -1.14}, "standard_errors": {}, "definitions": {"electron_barrier_eV": "The substrate's conduction edge less the Fermi level.", "hole_barrier_eV": "The Fermi level less the substrate's valence edge.", "work_of_separation_J_per_m2": "The energy to part the interface into two relaxed slabs, with the film still strained.", "shortest_distance_across_A": "The shortest distance between an atom of the substrate and one of the film.", "interface_dipole_eV": "How far joining raises the film's levels against the substrate's, from where a common vacuum level puts them."}, "search": ["the learned potential PET-MAD, with D3's dispersion, relaxed 48 placings of 3 pairs of endings, and has a work of separation of 1.66 J/m² for this one", "InSe ends, before relaxing and in one cell of its face, in Se, In at 1.3 Å", "Co₂MnSi ends, before relaxing and in one cell of its face, in Mn, Co at 0.8 Å, Si at 1.6 Å, Co at 2.4 Å", "the potential has no spin, and was given Ni in place of Co", "in the search, ferromagnetic Co₂MnSi kept its bulk's structure throughout"], "other_endings": ["in the same DFT with Co₂MnSi ending in Co, Mn at 0.8 Å, Co at 1.6 Å, Si at 2.4 Å, which ranks 0.32 J/m² behind: electron barrier 0.71 eV, hole barrier 0.41 eV, dipole −1.20 eV and work of separation 1.58 J/m², with a bare work function of 4.08 eV for Co₂MnSi and Mn–Se nearest across (its joined cell's furthest atom, of In, moved 2.00 Å; less sure, for a rearranged joined cell)", "in the same DFT with Co₂MnSi ending in Si, Co at 0.8 Å, Mn at 1.6 Å, Co at 2.4 Å, which ranks 1.33 J/m² behind: electron barrier −0.08 eV, hole barrier 1.20 eV, dipole +0.79 eV and work of separation 0.35 J/m², with a bare work function of 5.28 eV for Co₂MnSi and Si–Se nearest across (its joined cell's furthest atom, of Mn, moved 0.22 Å; less sure, for charge in r²SCAN's own bands and a negative barrier)"], "bonding": "shortest distance across 2.35 Å (Co–Se, the film's atom first); contacts within 1.17 times their covalent radii and 0.7 Å of both atoms' shortest: Co–Se 7.1 per nm² at 2.35 Å, Mn–Se 21.4 per nm² at 2.60–2.70 Å", "structure": {"cell_A": [[4.026, 0.0, 0.0], [-2.013, 3.486, 0.0], [0.0, 0.0, 50.4]], "symbols": "Se In In Se Se In In Se Se In In Se Co Si Co Mn Co Si Co Mn Co Si Co Mn Co Si Co Mn", "substrate_atoms": 12, "positions_from_the_learned_potential_A": [[0.01, 2.33, 7.45], [2.02, 1.17, 8.72], [2.01, 1.16, 11.52], [0.0, 2.32, 12.79], [2.01, 1.16, 15.92], [0.0, 2.32, 17.18], [0.0, 2.32, 19.98], [2.01, 1.16, 21.24], [0.0, 2.32, 24.37], [2.02, 1.15, 25.63], [1.68, 1.34, 28.4], [-0.27, 2.46, 29.81], [2.54, 0.83, 42.95], [-1.49, 3.15, 42.16], [0.53, 1.99, 41.38], [2.54, 0.83, 40.59], [-1.49, 3.15, 39.81], [0.53, 1.99, 39.02], [2.54, 0.83, 38.24], [-1.49, 3.15, 37.45], [0.53, 1.99, 36.66], [2.54, 0.83, 35.88], [-1.49, 3.15, 35.09], [0.53, 1.99, 34.31], [2.54, 0.83, 33.52], [-1.49, 3.15, 32.74], [0.53, 1.99, 31.95], [2.54, 0.83, 31.17]], "relaxed_positions_A": [[0.01, 2.33, 7.45], [2.02, 1.17, 8.72], [2.01, 1.16, 11.52], [0.0, 2.32, 12.79], [2.01, 1.16, 15.92], [0.0, 2.32, 17.18], [0.0, 2.32, 19.98], [2.01, 1.16, 21.24], [0.0, 2.32, 24.37], [2.01, 1.15, 25.68], [3.93, -0.03, 27.85], [1.18, 1.51, 29.96], [3.11, 0.32, 43.3], [-0.92, 2.65, 42.51], [1.09, 1.49, 41.73], [3.11, 0.32, 40.94], [-0.92, 2.65, 40.16], [1.09, 1.49, 39.37], [3.11, 0.32, 38.59], [-0.92, 2.65, 37.8], [1.09, 1.49, 37.02], [3.11, 0.33, 36.2], [-0.91, 2.65, 35.4], [1.11, 1.49, 34.62], [3.12, 0.34, 33.78], [-0.91, 2.67, 33.04], [1.1, 1.51, 32.31], [3.13, 0.35, 31.24]], "largest_force_eV_per_A": 0.066}, "notes_on_the_results": {"warnings": ["The joined cell has rearranged, moving an atom of In in InSe by 2.3 Å, and another search could end elsewhere."]}, "run_times": ["structure search with the learned potential PET-MAD and D3 (28 atoms): 88 s on 16 vCPUs (AMD EPYC).", "r²SCAN+rVV10 potentials and edges of a bulk crystal in our DFT code (8 atoms): 8 s on 16 vCPUs (Intel Xeon).", "HSE06 band edges of a bulk crystal in our DFT code (8 atoms): 14 s on 16 vCPUs (Intel Xeon).", "r²SCAN+rVV10 relaxation of a slab in our DFT code, 9 runs (12 to 28 atoms): 15 to 1,459 s each on 16 vCPUs (AMD EPYC, Intel Xeon).", "r²SCAN+rVV10 single point of a slab in our DFT code, 7 runs (12 to 28 atoms): 16 to 512 s each on 16 vCPUs (AMD EPYC, Intel Xeon)."]}